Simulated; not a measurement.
{"what": "One Cl atom of 25 eV hits Si(100)-(2×1), with one F on each dimer atom, along the normal, as an ion from a plasma would", "aimed_at": "a point 0.1 Å from the highest Si atom", "series": "Other records change one of the energy, the projectile, the angle, the aim and the surface.", "method": "Born–Oppenheimer dynamics on r²SCAN forces from plane-wave PAW DFT in VASP, at a cutoff of 400 eV, with the PAW files Si_GW, H_GW, F_GW_new and Cl_h, the Γ point, Gaussian smearing of 0.08 eV and no dipole correction. Our script moved the atoms by velocity Verlet, with a varying time step. The slab was relaxed in r²SCAN, to forces of 0.02 eV/Å, and starts at rest, with no thermal or zero-point motion. The Cl arrives as a neutral atom with 25 eV far from the surface, and stands for an ion that has been neutralised on its way in. It starts spin-polarised, and the total spin is free to change. The atoms at the slab's back are on weak springs, with friction and a mass of at least 16 daltons, so that they take up the shock as a deep solid would. Atoms over 6.1 Å to the side of the first contact have a weaker friction, which takes up what would have spread sideways, unless the projectile has touched them or they're off their sites. Spin-polarised states are tried as atoms come loose. They're also tried every 70 steps while a bond is broken. If a trial's state is lower, and the atom or group that gains the moment is loose, that gets the difference back as motion, having been pulled back by too high a state. Otherwise the difference is lost. Whatever comes clear of the slab is taken out of the cell, and its energy is corrected for the rest of its way by calculating it and the slab apart. The run ends 60 fs after the last atom had 1 eV or was on its way out, or at a limit of time or steps. It goes on for up to 510 fs after the hardest collision while a halogen, or a projectile heavier than He, is driven in and most of the energy is potential, since it may then rebound. If a bond has changed, an atom other than H is over 2 Å from its place, or the slab has gained or lost an atom, it's then relaxed with its back held, which is a sudden quench.", "surface": "The slab was cut from the bulk crystal, with 7 atomic layers and an H-capped back. The lowest 2 layers and their H are held. For this impact it was repeated sideways, to 2 times the area and thickened by 2.7 Å of its crystal. The cell is Si₁₄₄F₁₆H₃₂, over 236 Å², and 13.2 Å thick. Here only 64 atoms count as its back, and the rest are free.", "known_errors": "This is one trajectory, and no yield or mean. The first collision changes smoothly with the aim and the energy, but what leaves and what damage stays can change wholly with a shift of a few tenths of an Å, as a real surface's vibrations would bring. The surface is undamaged, where one under a plasma is soon disordered. The electrons stay in their ground state, so an ion's neutralisation energy and any heating of the electrons are left out. Along the part of its path that lies no more than 1 Å outside the slab, Lindhard and Scharff's formula puts the projectile's loss to them at 0.9 eV (4% of its energy), which is only a rough guide for so slow an atom. The usual cells' sizes and frictions were tested with the learned potential NEP89 and a ZBL repulsion, on 780 impacts of Ar at 25 to 75 eV on 13 surfaces, against cells of about 800 to 1,500 atoms, which for the amorphous ones were wider but no deeper. The projectile's fate was the same in 97%, and the energy that it kept differed by a mean 0.4% of the impact's. Where either cell lost an atom off its top, both lost as many in about 70%. The counts of broken bonds differed by 28% of their mean. This sort of impact hasn't been checked against measurements.", "depths": "Depths count down from the host's top, which is the highest atom of its own elements in the slab at rest, outside any loose molecule, and are negative above that. Bonds are judged by distance.", "first_atoms_near_the_line_of_flight_in_r²SCAN": [{"atom": "F", "depth_Å": -1.51, "off_the_line_by_Å": 0.59, "bonded_to": "1 Si", "its_shortest_bond_Å": 1.61, "Bader_charge_e": -0.84}, {"atom": "Si", "depth_Å": 0.0, "off_the_line_by_Å": 0.1, "bonded_to": "3 Si and 1 F", "its_shortest_bond_Å": 1.61, "Bader_charge_e": 0.87}, {"atom": "Si", "depth_Å": 1.2, "off_the_line_by_Å": 1.95, "bonded_to": "4 Si", "its_shortest_bond_Å": 2.35}, {"atom": "Si", "depth_Å": 4.0, "off_the_line_by_Å": 1.18, "bonded_to": "4 Si", "its_shortest_bond_Å": 2.34}], "outcome_in_r²SCAN": "The Cl stays, and once relaxed lies 1.9 Å above the host's top, bonded to 1 Si (2.11 Å). Nothing leaves within 490 fs. Once relaxed, atoms of the slab that have moved by over 1 Å: 1 Si and 2 F (the deepest began level with the host's top). The furthest move is 7.33 Å. Bonds between its remaining atoms that are broken: 2 Si–Si and 1 Si–F. New ones: 2 Si–F (1.76 to 1.78 Å).", "the_trajectory_in_r²SCAN": {"fs": 490, "steps": 254, "the_projectile's_greatest_depth_Å": 0.42, "its_closest_approaches_Å": {"F": 1.35, "Si": 1.83}, "greatest_kinetic_energy_of_one_of_the_slab's_atoms_eV": {"Si": {"in_the_trajectory": 8.37, "from_a_head-on_collision_of_two_free_atoms": 24.66}, "F": {"in_the_trajectory": 14.74, "from_a_head-on_collision_of_two_free_atoms": 22.72}}, "where_the_energy_is_at_the_end_eV": {"the_motion_of_all_that_left": 0.0, "the_motion_of_all_that_stayed": 5.11, "potential_energy": 8.41, "taken_up_by_friction": 11.58, "lost_by_the_total's_error": -0.1}, "some_steps": {"columns": ["fs", "the projectile's depth, Å", "its kinetic energy, eV", "its nearest atom, Å", "the slab's kinetic energy, eV", "the potential energy, eV"], "rows": [[0.8, -4.68, 25.12, "F 3.22", 0.0, -0.12], [6.2, -4.05, 25.08, "F 2.60", 0.0, -0.07], [11.6, -3.42, 24.33, "F 2.00", 0.01, 0.66], [17.3, -2.79, 19.1, "F 1.49", 0.66, 5.26], [21.0, -2.44, 13.4, "F 1.35", 3.51, 8.14], [25.3, -2.13, 9.41, "F 1.52", 10.36, 5.27], [34.1, -1.63, 8.33, "Si 2.07", 15.67, 1.06], [44.4, -1.12, 5.32, "Si 1.93", 16.49, 3.24], [140.9, 0.35, 0.31, "Si 2.28", 6.16, 16.47], [251.8, -0.74, 1.69, "Si 1.91", 8.16, 10.41], [338.0, -2.22, 0.11, "Si 1.96", 7.51, 9.79], [456.8, -1.66, 0.8, "Si 2.33", 5.73, 7.78]]}}, "the_hardest_collision": {"about": "The step with the greatest force on the projectile, before anything had left. Its potential energy counts from the slab at rest and the projectile far away, and is a single point in each method on r²SCAN's structures. ", "fs": 21.0, "depth_Å": -2.44, "nearest_atom": "F", "distance_Å": 1.35, "r²SCAN_force_eV_per_Å": 24.9, "the_projectile's_kinetic_energy_eV": 13.4, "potential_energy_eV": {"r²SCAN": 8.15, "r²SCAN+rVV10": 8.0, "PBEsol": 7.37, "RPBE": 8.42}, "the_methods'_spread": "1.05 eV, which is 4% of the impact's energy"}, "afterwards": {"about": "The slab was relaxed in r²SCAN to forces of 0.07 eV/Å, which can leave a few tenths of an eV of strain. The lasting energy is that of this slab over the untouched slab's and the free projectile's. The other methods' are single points on r²SCAN's structures. One k-point couples the damage to its periodic images, so each method's value includes +0.24 eV, by which a shifted 2×2 mesh changes r²SCAN's on the same structures.", "lasting_energy_eV (negative is downhill)": {"r²SCAN": 1.5, "r²SCAN+rVV10": 1.32, "PBEsol": 1.04, "RPBE": 1.73}, "methods_on_its_sign": "they agree", "starting_places_with_no_like_atom_within_1_Å": "1 Si and 2 F", "net_moment_before_and_after_μB": [0.0, 1.0], "the_projectile's_place": "-0.18 0.04 1.92", "the_furthest_moves_of_over_1_Å": ["F from -0.48 0.35 1.51 to -5.10 3.85 -2.98", "F from 1.99 -2.12 1.52 to 3.07 -3.21 0.94", "Si from -0.09 -0.03 0.00 to -1.07 0.89 0.20"]}, "starting_structure": {"about": "36 atoms at and beneath the first contact, relaxed in r²SCAN. All places are in Cartesian Å, with x and y from the aim, and z from the host's top. The line of flight crosses x = y = 0 at z = 0.00.", "cell": [[10.872, 10.872, 0.0], [-10.872, 10.872, 0.0], [0.0, 0.0, 27.2]], "r²SCAN_gap_on_these_k-points_eV": 1.16, "atoms": ["F 1.99 -2.12 1.52", "F 4.71 0.59 1.52", "F -3.45 3.31 1.52", "F -0.73 -4.84 1.52", "F -0.48 0.35 1.51", "F 2.24 3.06 1.51", "F -3.20 -2.37 1.51", "Si -0.09 -0.03 0.00", "Si 1.62 -1.74 0.00", "Si 2.62 2.68 0.00", "Si -2.81 -2.75 0.00", "Si 4.33 0.97 0.00", "Si -1.10 -4.46 0.00", "Si -3.82 3.69 0.00", "Si 3.42 -0.83 -1.19", "Si -2.01 4.60 -1.19", "Si -4.73 1.88 -1.19", "Si 0.82 1.77 -1.20", "Si -1.90 -0.95 -1.20", "Si 0.71 -3.55 -1.20", "Si 3.54 4.49 -1.20", "Si -4.62 -3.66 -1.20", "Si -0.60 3.19 -2.46", "Si -3.31 0.47 -2.46", "Si 4.84 -2.25 -2.46", "Si 2.12 -4.97 -2.46", "Si 2.12 0.47 -2.67", "Si -0.59 -2.25 -2.67", "Si -1.95 1.83 -3.85", "Si 0.77 4.54 -3.85", "Si -4.67 -0.89 -3.85", "Si 0.77 -0.89 -4.00", "Si 3.48 1.83 -4.00", "Si -1.95 -3.61 -4.00", "Si -0.62 0.49 -5.28", "Si 2.15 -2.28 -5.28"]}, "run_times": ["r²SCAN relaxation in VASP (192 atoms): 1,748 s on 32 vCPUs (AMD EPYC).", "single points of a free atom or molecule in VASP, in several spin states (r²SCAN) (1 atoms): 28 s on 16 vCPUs (AMD EPYC).", "a leg of a r²SCAN trajectory in VASP, 9 runs (193 atoms): 5,876 to 8,030 s each on 32 vCPUs (AMD EPYC, Intel Xeon).", "single points in VASP (r²SCAN, r²SCAN+rVV10, PBEsol, RPBE), 3 runs (192 to 193 atoms): 603 to 1,840 s each on 32 vCPUs (AMD EPYC, Intel Xeon).", "single points of a free atom or molecule in VASP, in several spin states (r²SCAN, r²SCAN+rVV10, PBEsol, RPBE) (1 atoms): 68 s on 16 vCPUs (AMD EPYC).", "r²SCAN relaxation in VASP, after an impact (193 atoms): 4,827 s on 32 vCPUs (AMD EPYC).", "single point in VASP (r²SCAN), 2 runs (192 to 193 atoms): 1,005 to 1,502 s each on 32 vCPUs (AMD EPYC).", "r²SCAN single point in VASP, with Bader's charges by critic2 (192 atoms): 302 s on 32 vCPUs (Intel Xeon)."]}